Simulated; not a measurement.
{"material": "amorphous Mg₅₂Al₃₄Si₁₄ oxide", "family": "silicate, aluminate and oxynitride glasses", "design": {"Al": 34, "Mg": 52, "Sr": 0, "La": 0, "Y": 0, "Sc": 0, "Ta": 0, "Ti": 0, "nitrogen": 0}, "nominal_atomic_percent": {"Mg": 22.51, "Al": 14.72, "Si": 6.06, "O": 56.71}, "method": "One small cell of this glass, which a learned potential quenched from the melt. r²SCAN in the DFT code relaxed the atoms without spin, in a cell whose volume the potential had set, and HSE06 was run on the result. A gap lies between a cell's highest filled and lowest empty levels at Γ, so tail and defect states count. The formation energy is from the elements' crystals and O₂ and N₂ molecules, with no correction. The quench is many orders of magnitude faster than any real melt's, and the glass has no hydrogen or pores, so a deposited film may be denser or lighter. This composition may crystallise or unmix when it is really melted.", "check_against_measurements": "None of these values has been checked against measurements.", "atoms_in_the_cell": {"Al": 12, "Mg": 19, "O": 47, "Si": 5}, "shows_crystalline_order": false, "formation_energy_ev_per_atom": -2.936, "r2scan_gap_ev": 3.545, "hse06_gap_ev": 4.582, "relaxation": {"converged": true, "steps": 6, "energy_change_ev": -0.081, "largest_force_left_ev_per_angstrom": 0.028}, "structure_from_the_learned_potential": {"cubic_cell_side_angstrom": 9.943, "positions_angstrom": {"Al": [[4.784, 6.317, 1.896], [0.32, 1.642, 4.852], [4.819, 4.149, 9.68], [1.615, 4.349, 4.486], [7.708, 5.28, 8.896], [4.038, 7.428, 4.627], [8.302, 1.092, 7.356], [2.179, 3.039, 9.51], [9.588, 6.038, 4.312], [6.697, 8.787, 1.185], [3.284, 0.592, 4.824], [4.796, 7.7, 9.206]], "Mg": [[0.096, 5.675, 7.485], [9.448, 0.788, 0.65], [0.279, 4.487, 1.32], [4.671, 2.86, 4.722], [9.689, 3.174, 8.907], [4.922, 0.18, 7.331], [8.204, 3.823, 5.771], [1.553, 7.439, 2.882], [2.872, 2.844, 6.877], [4.76, 5.165, 6.986], [2.023, 1.808, 2.232], [7.479, 8.266, 7.32], [9.603, 8.011, 9.39], [7.219, 3.846, 1.822], [1.234, 0.27, 7.614], [9.169, 9.067, 5.085], [4.727, 1.562, 1.596], [2.375, 6.194, 9.61], [6.821, 1.481, 9.668]], "O": [[0.966, 9.625, 9.547], [5.975, 5.094, 8.638], [8.688, 1.58, 8.986], [3.345, 8.298, 0.077], [3.672, 3.741, 8.395], [9.124, 0.717, 3.831], [1.262, 7.181, 7.972], [3.237, 2.391, 0.762], [2.685, 7.235, 5.665], [0.664, 2.555, 0.85], [6.465, 1.03, 3.912], [3.755, 6.671, 8.03], [4.59, 9.171, 4.71], [7.196, 8.877, 5.414], [4.073, 1.532, 6.088], [3.591, 7.024, 3.002], [1.151, 2.782, 3.854], [6.048, 4.105, 5.445], [5.363, 6.496, 5.268], [2.988, 9.211, 7.385], [1.473, 2.212, 8.069], [9.186, 9.477, 7.101], [3.925, 5.369, 0.701], [8.39, 4.735, 0.529], [3.734, 1.583, 3.408], [8.602, 4.301, 7.704], [0.066, 7.677, 4.148], [5.754, 7.294, 0.728], [7.964, 3.215, 3.673], [3.139, 4.12, 5.347], [6.454, 8.508, 2.925], [0.355, 5.009, 5.601], [5.729, 8.47, 8.012], [9.092, 2.081, 6.098], [8.32, 8.977, 0.582], [6.586, 1.135, 7.615], [1.574, 0.513, 5.357], [1.198, 4.635, 9.396], [8.437, 6.814, 8.318], [1.16, 7.383, 0.895], [5.846, 3.057, 0.654], [7.905, 5.732, 4.669], [7.897, 1.667, 1.677], [0.869, 5.359, 3.109], [1.924, 9.636, 2.08], [5.902, 5.265, 2.903], [5.684, 0.175, 0.672]], "Si": [[6.224, 9.359, 4.246], [7.889, 1.65, 3.276], [1.952, 8.86, 0.657], [6.324, 5.425, 4.492], [2.643, 7.641, 7.226]]}}, "structure_relaxed_by_dft": {"cubic_cell_side_angstrom": 9.943, "positions_angstrom": {"Al": [[4.799, 6.332, 1.888], [0.321, 1.638, 4.846], [4.825, 4.158, 9.678], [1.619, 4.341, 4.491], [7.711, 5.292, 8.901], [4.063, 7.437, 4.621], [8.282, 1.1, 7.34], [2.165, 3.032, 9.52], [9.597, 6.036, 4.324], [6.691, 8.802, 1.192], [3.274, 0.603, 4.824], [4.799, 7.714, 9.203]], "Mg": [[0.106, 5.67, 7.508], [9.412, 0.779, 0.649], [0.285, 4.501, 1.299], [4.688, 2.841, 4.736], [9.677, 3.149, 8.891], [4.926, 0.182, 7.31], [8.19, 3.812, 5.785], [1.54, 7.453, 2.88], [2.882, 2.844, 6.893], [4.762, 5.16, 7.003], [2.014, 1.79, 2.207], [7.483, 8.275, 7.336], [9.585, 7.996, 9.447], [7.245, 3.81, 1.799], [1.215, 0.253, 7.635], [9.162, 9.069, 5.09], [4.727, 1.556, 1.585], [2.381, 6.201, 9.603], [6.791, 1.492, 9.634]], "O": [[0.955, 9.612, 9.563], [5.983, 5.106, 8.639], [8.667, 1.565, 8.977], [3.332, 8.286, 0.067], [3.684, 3.758, 8.388], [9.121, 0.713, 3.833], [1.281, 7.184, 7.946], [3.236, 2.388, 0.757], [2.694, 7.25, 5.64], [0.662, 2.556, 0.835], [6.466, 1.036, 3.922], [3.77, 6.676, 8.015], [4.586, 9.179, 4.716], [7.192, 8.889, 5.428], [4.066, 1.531, 6.092], [3.6, 7.028, 3.002], [1.156, 2.776, 3.856], [6.054, 4.103, 5.448], [5.37, 6.488, 5.272], [2.988, 9.218, 7.377], [1.482, 2.204, 8.069], [9.176, 9.49, 7.095], [3.932, 5.368, 0.708], [8.398, 4.746, 0.53], [3.733, 1.598, 3.412], [8.598, 4.303, 7.709], [0.071, 7.673, 4.166], [5.765, 7.297, 0.718], [7.96, 3.21, 3.688], [3.143, 4.115, 5.355], [6.452, 8.506, 2.933], [0.362, 5.01, 5.607], [5.739, 8.499, 8.029], [9.118, 2.091, 6.104], [8.318, 8.968, 0.608], [6.568, 1.174, 7.581], [1.562, 0.496, 5.338], [1.197, 4.636, 9.377], [8.452, 6.821, 8.322], [1.153, 7.36, 0.897], [5.845, 3.063, 0.649], [7.906, 5.729, 4.676], [7.883, 1.673, 1.681], [0.866, 5.356, 3.111], [1.926, 9.594, 2.089], [5.905, 5.267, 2.909], [5.688, 0.181, 0.658]], "Si": [[6.223, 9.366, 4.25], [7.889, 1.648, 3.277], [1.939, 8.836, 0.66], [6.326, 5.42, 4.493], [2.659, 7.647, 7.21]]}}, "run_times": ["a learned potential's quench at 7 K/ps in LAMMPS, 4 melts to a run, 4 runs (397 to 402 atoms): 4,636 to 4,714 s each on 4 vCPUs (AMD EPYC).", "a learned potential's quench of 6 small cells in LAMMPS (81 atoms): 244 s on 4 vCPUs (AMD EPYC).", "r²SCAN relaxation, 6 runs (81 to 83 atoms): 12 to 79 s each on 16 vCPUs (AMD EPYC).", "r²SCAN single point, 6 runs (81 to 83 atoms): 5 to 16 s each on 16 vCPUs (AMD EPYC, Intel Xeon).", "HSE06 single point, 6 runs (81 to 83 atoms): 14 to 31 s each on 16 vCPUs (AMD EPYC, Intel Xeon)."]}